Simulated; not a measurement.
{"subject": "Segregation of C to the Σ9 (114)[1-10] symmetric tilt boundary of Cu (fcc)", "series": ["Guests at the Σ9 (114)[1-10] symmetric tilt boundary of Cu (fcc), in which the guest changes", "C at the grain boundaries of Cu (fcc), in which the boundary changes", "C at the Σ9 (114)[1-10] symmetric tilt boundary of fcc metals, in which the host changes"], "method": "Plane-wave PAW r²SCAN, at a cutoff of 450 eV, with no spin–orbit coupling, zero-point energy or entropy. The periodic cell has 216 sites and one guest for every 1.08 nm² of the boundary, 10.1 Å from its images. Its size is fixed, and its second boundary, whose atoms are held, is 11.5 Å away. The learned potential PET-MAD proposed forms at the boundary from 66 starts. r²SCAN relaxed 7 of those forms, mostly the likeliest to be lowest. The perfect crystal, in a cell of 108 sites, was searched likewise. The starts had the guest both on sites and in holes, and an atom that it replaces goes to the perfect crystal. A guest beside a vacancy wasn't tried, and a large one may lie lower there. Relaxations ran to 0.015 eV/Å, looser than the program's default, on 4 k-points with a Gaussian smearing of 0.25 eV. Each energy is a single point on 24 k-points, at a smearing of 0.15 eV, with a search for lower electronic states, extrapolated to no smearing. In those the program solves a few k-points and interpolates to the rest, which isn't its default, and the search's trials take a coarser mesh. The other cells' meshes are about as dense. The other methods are such single points on r²SCAN's lowest structures, scaled to their own volume of Cu: PBEsol (390 eV, lengths × 0.9964) and RPBE (390 eV, lengths × 1.0269). Neighbours are an element's atoms up to 1.25 times as far as its nearest. A segregation energy is a form's energy less that of the guest's lowest form in the perfect crystal, so a negative one means that the boundary binds it. Whether the guest would dissolve or precipitate isn't tested.", "known_errors": "In our tests on 14 cases in metals, twice the area moved the lowest segregation energy by 0.04 eV on average (6% of the mean size, and at most 0.20 eV), and the change in the work of separation by 0.05 eV on average (5% of the mean size, and at most 0.39 eV). Harder searches on other potentials found a form over 0.05 eV lower, in the bulk or at the boundary, in none of 40 random cases, and on the faces in 1 of 40.", "lab_check": "This sort missed its lab check, of segregation energies in metals. Differences between guests' enthalpies in one metal were off by 0.43 eV, or 139% of their measured size. The median of three of our higher-energy boundaries stood for a polycrystal. Ours is the lowest site's energy at 0 K, while a measurement is made hot, and averages over many sites.", "clean_boundary": {"method": "r²SCAN", "crystal": "fcc", "sigma": 9, "disorientation_deg": 38.94, "energy_J_m2": 0.664, "excess_volume_A": 0.12, "work_of_separation_J_m2": 3.12, "roomiest_hole_radius_A": 1.9, "roomiest_hole_radius_in_the_bulk_A": 1.79, "repeat_in_coincidence_cells": 1, "found_by": "A search of 12,279 trials on interatomic potentials, ranked by the learned PET-MAD, varied the grains' slide, the boundary's number of atoms and its repeat, at the crystal's composition. r²SCAN relaxed the lowest candidates, and this is the lowest of those that ended soundly, or the simplest that ties with it."}, "in_the_perfect_crystal": [{"form": "interstitial", "r²SCAN": {"nearest_site_of_the_clean_cell_A": 1.79, "guest_to_neighbours_A": {"Cu": [1.9, 1.9, 1.91, 1.91, 1.91, 1.91]}, "guest_Voronoi_volume_A3": 6.9, "largest_move_of_the_host_A": 0.12, "guest_Bader_charge_e": -1.01}}, {"form": "off its site, with one Cu site left empty 1.6 Å away", "r²SCAN": {"site_without_the_guest": {"neighbours": "12 Cu at a mean 2.53 Å", "Voronoi_volume_A3": 11.4}, "guest_off_that_site_A": 1.55, "guest_to_neighbours_A": {"Cu": [1.89, 1.89, 1.89, 1.89, 2.04]}, "guest_Voronoi_volume_A3": 9.7, "largest_move_of_the_host_A": 0.09, "guest_Bader_charge_e": -0.89, "above_the_lowest_eV": 1.0}}], "at_the_boundary": [{"form": "interstitial, 1.9 Å from the plane", "such_places_per_nm2": 7.37, "r²SCAN": {"nearest_site_of_the_clean_cell_A": 1.87, "guest_to_neighbours_A": {"Cu": [1.97, 1.97, 1.97, 1.97, 1.99, 1.99, 2.42]}, "guest_Voronoi_volume_A3": 7.2, "largest_move_of_the_host_A": 0.1, "guest_Bader_charge_e": -1.03, "segregation_energy_eV": -0.54}}, {"form": "interstitial, 0.7 Å from the plane", "such_places_per_nm2": 7.37, "r²SCAN": {"nearest_site_of_the_clean_cell_A": 1.68, "guest_to_neighbours_A": {"Cu": [1.92, 1.94, 1.94, 1.94, 1.95, 1.95]}, "guest_Voronoi_volume_A3": 7.4, "largest_move_of_the_host_A": 0.24, "guest_Bader_charge_e": -0.99, "segregation_energy_eV": -0.47}}, {"form": "interstitial, 1.9 Å from the plane", "such_places_per_nm2": 7.37, "r²SCAN": {"nearest_site_of_the_clean_cell_A": 1.78, "guest_to_neighbours_A": {"Cu": [1.92, 1.92, 1.93, 1.94, 1.94, 1.94]}, "guest_Voronoi_volume_A3": 7.3, "largest_move_of_the_host_A": 0.15, "guest_Bader_charge_e": -1.01, "segregation_energy_eV": -0.45}}, {"form": "interstitial, 2.5 Å from the plane", "such_places_per_nm2": 7.37, "r²SCAN": {"nearest_site_of_the_clean_cell_A": 1.78, "guest_to_neighbours_A": {"Cu": [1.92, 1.93, 1.94, 1.94, 1.94, 1.95]}, "guest_Voronoi_volume_A3": 7.3, "largest_move_of_the_host_A": 0.17, "guest_Bader_charge_e": -1.01, "segregation_energy_eV": -0.43}}, {"form": "interstitial, 0.2 Å from the plane", "such_places_per_nm2": 7.37, "r²SCAN": {"nearest_site_of_the_clean_cell_A": 1.64, "guest_to_neighbours_A": {"Cu": [1.89, 1.9, 1.93, 1.93, 1.93, 1.93]}, "guest_Voronoi_volume_A3": 7.2, "largest_move_of_the_host_A": 0.28, "guest_Bader_charge_e": -0.99, "segregation_energy_eV": -0.24}}, {"form": "interstitial, 3.8 Å from the plane", "such_places_per_nm2": 7.37, "r²SCAN": {"nearest_site_of_the_clean_cell_A": 1.74, "guest_to_neighbours_A": {"Cu": [1.89, 1.89, 1.89, 1.89, 1.97, 2.05]}, "guest_Voronoi_volume_A3": 7.2, "largest_move_of_the_host_A": 0.15, "guest_Bader_charge_e": -1.01, "segregation_energy_eV": -0.24}}], "lowest_form": {"segregation_energy_eV": {"r²SCAN": -0.54, "PBEsol": -0.57, "RPBE": -0.37}, "agreement": "The methods agree on the sign. In r²SCAN, PBEsol and RPBE the boundary binds the guest. They span 0.20 eV, or 35% of the largest."}, "cohesion": {"method": "The cell is parted at the weakest cut that was found for the clean boundary (others may be as weak) by 13 Å of vacuum, with a dipole correction, and relaxed. The change in the work of separation is the guest's energy on the faces less that in its lowest form at the boundary (Rice and Wang's measure), so a positive one strengthens it and a negative one embrittles it. This is ideal brittle parting, with no plasticity, and it matters only as far as the guest gathers there. r²SCAN relaxed 4 of the potential's forms on the faces.", "lab_check": "This sort passed its lab check, of the sign of a guest's effect on cohesion in metals. Most of those measurements are loose, and the size of the change is unchecked.", "doubts": ["Some of these results are doubtful; see the notes after them."], "with_the_guest_in_its_lowest_form_on_or_just_under_either_face": {"form": "added, 0.8 Å beneath the outermost plane of a face, though open to the vacuum", "r²SCAN": {"guest_to_neighbours_A": {"Cu": [1.88, 1.88, 1.89, 1.89, 2.14]}, "largest_move_of_the_host_A": 0.13, "guest_Bader_charge_e": -0.93, "change_in_work_function_eV": 0.11, "segregation_energy_eV": -1.09}, "change_in_work_of_separation_eV_per_guest": {"r²SCAN": -0.56, "PBEsol": -0.5, "RPBE": -0.5}, "at_this_coverage": {"r²SCAN": {"J_m2": -0.08, "percent_of_the_clean_work": -2.7}}, "agreement": "The methods agree on the sign. In r²SCAN, PBEsol and RPBE it lowers the work of separation of the boundary. They span 0.06 eV, or 11% of the largest."}, "with_the_guest_left_where_that_cut_finds_it": "That cut misses the guest, which stays 1.5 Å under a face.", "notes_on_the_results": {"doubts": ["Relaxed again without the guest, the host of the lowest form on the faces ends in another form, 0.17 eV below the clean parted cell in r²SCAN. The guest's energies there count from that host. If it takes that form only once the guest has gone, they're too high by as much."]}}, "structure": {"about": "The lowest form at the boundary, relaxed in r²SCAN, in Å, from the guest outwards. The boundary is normal to z.", "cell": [[10.113, 0.0, 0.0], [5.057, 10.727, 0.0], [0.0, 0.0, 22.992]], "atoms": "C 0.00 0.00 0.00; Cu -1.33 -0.55 1.34; Cu 1.33 -0.54 1.34; Cu -1.33 1.43 -0.28; Cu 1.33 1.43 -0.28; Cu -1.31 -0.93 -1.17; Cu 1.32 -0.93 -1.17; Cu 0.00 1.50 1.90; Cu 0.00 0.86 -2.35; Cu 0.00 -2.49 0.30; Cu 0.00 -1.84 2.93; Cu -2.55 1.51 1.93; Cu 2.56 1.52 1.93; Cu 0.00 3.32 -1.27; Cu 0.00 -1.63 -3.17; Cu -2.55 -2.51 0.30; Cu -2.56 0.87 -2.37; Cu 2.56 0.87 -2.37; Cu 2.56 -2.50 0.31; Cu -1.26 3.57 0.87; Cu 1.27 3.57 0.87; Cu -1.27 -3.35 -1.70; Cu 1.27 -3.35 -1.70; Cu -3.81 -0.52 1.30; Cu 3.81 -0.52 1.30; Cu -3.81 1.38 -0.27; Cu 3.81 1.38 -0.26; Cu -3.81 -0.92 -1.14; Cu 3.81 -0.92 -1.14; Cu -1.26 0.26 3.90; Cu 1.27 0.26 3.90; Cu 2.55 -1.84 2.93; Cu -2.55 -1.85 2.93; Cu -2.54 3.31 -1.28; Cu 2.54 3.30 -1.28; Cu 2.54 -1.62 -3.17; Cu -2.54 -1.62 -3.17; Cu -1.26 -3.87 1.86; Cu 1.27 -3.87 1.86; Cu -1.26 2.72 -3.36; Cu 1.27 2.72 -3.36; Cu 1.26 0.16 -4.36; Cu -1.26 0.16 -4.36; Cu -1.26 2.87 3.47; Cu 1.26 2.87 3.47; Cu 0.00 -5.08 -0.13; Cu 3.80 3.54 0.87; Cu -3.79 -3.34 -1.70; Cu 0.00 4.82 2.51; Cu -3.79 0.26 3.90; Cu 3.80 0.26 3.90; Cu 0.00 -3.93 -3.88; Cu -1.27 -2.09 5.06; Cu 1.27 -2.09 5.06; Cu 5.06 1.51 1.93; Cu -5.05 -2.49 0.31; Cu 5.06 0.86 -2.36; Cu -2.52 -5.08 -0.13; Cu 2.53 -5.08 -0.13; Cu 0.00 -4.00 4.04; Cu -3.79 -3.89 1.86; Cu 0.00 2.01 -5.38; Cu 3.80 2.72 -3.37; Cu 1.27 5.10 -2.43; Cu -1.27 5.10 -2.43; Cu 3.79 0.16 -4.38; Cu -3.80 0.16 -4.38; Cu 0.00 2.00 5.47; Cu 1.26 -2.21 -5.31; Cu -1.27 -2.21 -5.31; Cu 3.80 2.88 3.49; Cu -2.53 4.83 2.50; Cu 2.54 4.83 2.50; Cu 2.53 -3.93 -3.87; Cu -2.53 -3.93 -3.88; Cu -5.06 -1.85 2.92; Cu 5.06 3.30 -1.28; Cu -5.06 -1.61 -3.17; Cu 0.00 -0.29 6.20; Cu -2.53 -4.01 4.04; Cu 2.53 -4.01 4.04; Cu 2.52 2.01 -5.38; Cu -2.53 2.02 -5.38; Cu -2.52 2.00 5.47; Cu 2.53 2.00 5.47; Cu 0.00 4.49 -4.57; Cu 0.00 -0.41 -6.45; Cu 0.00 4.43 4.93; Cu -3.80 -2.10 5.06; Cu 3.80 -2.09 5.06; Cu 2.53 -0.29 6.20; Cu -2.53 -0.29 6.20; Cu 3.80 5.09 -2.44; Cu -2.53 4.49 -4.57; Cu 2.52 4.49 -4.57; Cu 3.79 -2.22 -5.32; Cu -3.79 -2.22 -5.32; Cu 2.52 -0.41 -6.45; Cu -2.53 -0.41 -6.46; Cu -2.52 4.43 4.92; Cu 2.52 4.43 4.92; Cu -5.05 -5.07 -0.13; Cu 6.32 3.54 0.86; Cu -6.32 -3.34 -1.70; Cu 5.06 4.83 2.49; Cu -5.06 -3.92 -3.87; Cu -5.05 -4.01 4.04; Cu 0.00 -2.66 7.14; Cu 1.26 -4.51 -6.04; Cu -1.27 -4.51 -6.04; Cu -6.31 -3.89 1.86; Cu 5.05 2.02 -5.39; Cu 6.32 2.73 -3.37; Cu 1.26 3.78 -6.58; Cu -1.27 3.78 -6.58; Cu -1.26 -4.52 6.12; Cu 1.27 -4.52 6.12; Cu 1.26 1.50 -7.46; Cu -1.26 1.50 -7.46; Cu 5.06 2.01 5.47; Cu 6.32 2.88 3.49; Cu 1.26 1.43 7.64; Cu -1.27 1.43 7.64; Cu 1.26 3.73 6.94; Cu -1.26 3.73 6.94; Cu -5.06 -0.29 6.20; Cu 2.53 -2.66 7.14; Cu -2.53 -2.66 7.14; Cu -0.01 -2.77 -7.60; Cu 5.06 4.49 -4.58; Cu -5.06 -0.42 -6.46; Cu 5.06 4.44 4.92; Cu -3.80 -4.51 -6.04; Cu 2.52 -2.77 -7.60; Cu 6.32 5.09 -2.44; Cu -2.53 -2.77 -7.60; Cu 1.26 -0.88 8.34; Cu -1.27 -0.88 8.34; Cu 3.79 3.78 -6.59; Cu -3.79 -4.52 6.12; Cu 3.79 1.50 -7.47; Cu -3.79 1.50 -7.47; Cu 3.79 1.43 7.64; Cu -3.79 1.43 7.64; Cu 1.26 -0.67 -8.59; Cu -1.27 -0.67 -8.59; Cu 3.79 3.74 6.94; Cu -5.06 -2.66 7.15; Cu 3.79 -0.88 8.34; Cu -3.80 -0.88 8.34; Cu 3.79 -0.67 -8.59; Cu -3.80 -0.67 -8.59; Cu -5.06 -2.77 -7.60; Cu 0.00 3.14 9.08; Cu -0.01 5.35 -8.03; Cu 0.00 -5.21 8.14; Cu 1.26 3.39 -9.01; Cu -1.27 3.39 -9.01; Cu -0.01 1.37 -9.65; Cu -6.32 -4.51 -6.04; Cu 1.26 -3.36 9.16; Cu -1.27 -3.36 9.16; Cu -0.01 0.85 9.81; Cu 6.32 3.78 -6.59; Cu -6.32 -4.52 6.12; Cu 2.52 3.14 9.08; Cu -2.53 3.14 9.08; Cu 2.52 5.35 -8.03; Cu -2.53 5.35 -8.03; Cu 2.53 -5.21 8.14; Cu -2.53 -5.21 8.14; Cu 2.52 1.37 -9.65; Cu -2.53 1.37 -9.65; Cu 6.32 3.74 6.94; Cu 2.52 0.85 9.81; Cu -2.53 0.85 9.81; Cu 3.79 3.39 -9.01; Cu -0.01 -1.97 -10.21; Cu 1.26 -3.99 -9.57; Cu -1.27 -3.99 -9.57; Cu -3.80 -3.36 9.17; Cu 0.00 -1.58 10.36; Cu 2.52 -1.97 -10.21; Cu -2.53 -1.97 -10.21; Cu 2.52 -1.58 10.36; Cu -2.53 -1.58 10.36; Cu 5.05 3.14 9.08; Cu 5.05 5.35 -8.03; Cu -5.06 -5.21 8.14; Cu 5.05 1.37 -9.65; Cu -3.80 -3.99 -9.57; Cu 5.05 0.85 9.81; Cu 1.26 -0.01 -11.19; Cu -1.27 -0.01 -11.19; Cu 1.26 4.94 10.23; Cu -1.27 4.94 10.23; Cu 6.32 3.39 -9.01; Cu -5.06 -1.97 -10.21; Cu -0.01 4.69 -10.63; Cu -6.33 -3.36 9.16; Cu -5.06 -1.58 10.36; Cu 1.26 2.60 11.37; Cu -1.27 2.60 11.37; Cu 3.79 -0.01 -11.19; Cu -3.80 -0.01 -11.19; Cu -0.01 -3.87 11.24; Cu 2.52 4.69 -10.63; Cu -2.53 4.69 -10.63; Cu 3.79 4.94 10.23; Cu -6.33 -3.99 -9.57; Cu 2.52 -3.87 11.24; Cu -2.53 -3.87 11.24; Cu 3.79 2.59 11.37; Cu -3.80 2.60 11.37; Cu 5.05 4.69 -10.63; Cu -5.06 -3.87 11.24; Cu 6.32 4.94 10.23"}, "run_times": ["relaxations with the learned potential PET-MAD, which propose the guest's sites, 4 runs (108 to 216 atoms): 87 to 603 s each on 16 vCPUs (AMD EPYC, Intel Xeon).", "r²SCAN relaxation, 3 runs (108 to 109 atoms): 95 to 179 s each on 8 vCPUs (AMD EPYC).", "r²SCAN single point, with a search for lower electronic states, in the DFT code (108 atoms): 354 s on 16 vCPUs (AMD EPYC).", "r²SCAN single point, with a search for lower electronic states, in the DFT code, 7 runs (109 to 217 atoms): 40 to 64 s each on one H100.", "r²SCAN single point, with a search for lower electronic states, in the DFT code, 3 runs (108 to 216 atoms): 35 to 85 s each on one H200.", "PBEsol stresses of the perfect crystal, for its lattice, in the DFT code (1 atoms): 4 s on 16 vCPUs (AMD EPYC).", "PBEsol single point, with a search for lower electronic states, in the DFT code, 2 runs (108 to 109 atoms): 428 to 594 s each on 8 vCPUs (AMD EPYC).", "RPBE stresses of the perfect crystal, for its lattice, in the DFT code (1 atoms): 5 s on 16 vCPUs (AMD EPYC).", "RPBE single point, with a search for lower electronic states, in the DFT code, 2 runs (108 to 109 atoms): 426 to 596 s each on 8 vCPUs (AMD EPYC).", "r²SCAN relaxation, 9 runs (216 to 217 atoms): 174 to 446 s each on 16 vCPUs (AMD EPYC, Intel Xeon).", "PBEsol single point, with a search for lower electronic states, in the DFT code (217 atoms): 39 s on one H100.", "PBEsol single point, with a search for lower electronic states, in the DFT code, 2 runs (216 atoms): 36 to 44 s each on one H200.", "RPBE single point, with a search for lower electronic states, in the DFT code (217 atoms): 37 s on one H100.", "RPBE single point, with a search for lower electronic states, in the DFT code, 2 runs (216 atoms): 33 to 46 s each on one H200.", "r²SCAN relaxation (216 atoms): 21 s on one H200.", "r²SCAN relaxation, 6 runs (216 to 217 atoms): 193 to 515 s each on 32 vCPUs (AMD EPYC, AMD EPYC 9755, Intel Xeon).", "r²SCAN single point, with a search for lower electronic states, in the DFT code, 4 runs (216 to 217 atoms): 1,059 to 1,258 s each on 32 vCPUs (AMD EPYC, Intel Xeon).", "PBEsol single point, with a search for lower electronic states, in the DFT code, 3 runs (216 to 217 atoms): 640 to 1,670 s each on 32 vCPUs (AMD EPYC, AMD EPYC 9755, Intel Xeon).", "RPBE single point, with a search for lower electronic states, in the DFT code, 3 runs (216 to 217 atoms): 659 to 1,112 s each on 32 vCPUs (AMD EPYC, Intel Xeon)."]}